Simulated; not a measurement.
{"film": "amorphous In–Ga–Zn oxide (In:Ga:Zn = 3:2:1)", "defect": "an added N₂ molecule", "series": "N₂ molecules in amorphous In–Ga–Zn oxide (In:Ga:Zn = 3:2:1), from site to site", "method": "Plane-wave PAW DFT in our DFT code, at the one k-point (¼, ¼, ¼) and at the film's own fixed lattice. r²SCAN found the structures, with the middle of a smooth cutoff at 330 eV in the searches and then at 540 eV. HSE06, DD-PBE0 and HISS are single points at those structures, at 510 eV. DD-PBE0 has 1/ε∞ = 0.267 of exact exchange, by the film's calculated ε∞, and HISS is a double range-separated hybrid. An even number of electrons was relaxed without spin, and then tested for a lower magnetic state in r²SCAN, but not in the hybrids. \"HSE06, relaxed\" is no single point, but has each structure converged again in HSE06. At each charge DFT relaxed starting structures about the site. Where a first round of those gave a form of the wanted sort, with an even number of electrons, a learned potential proposed more. The lowest form of that sort was taken, which needn't be the lowest in the cell. Where hops were searched, it then settled, step by step, into any lower minimum that it reaches with its charge kept, either over less than 0.2 eV or, if that minimum is no hop away, by a way no higher than its lowest hop. The film wasn't annealed about it. Only whole, neutral N₂ was searched. The first starts lay within about 3.5 Å of the chosen O, and were followed wherever they relaxed to. No dispersion correction was added, which would lower a molecule's energy in the film. Its turning and rattling are treated as harmonic vibrations, which is crude in a wide void. A hop moves the defect by over 1.5 Å, or changes which anions are bonded to each other. It keeps its charge all the way, and in r²SCAN has a barrier back of at least 0.15 eV. Ways on which the charge leaves for a band weren't aimed at, and don't count. A hop may only cross the void that it's in, and leaving that can take several times as much, so the lowest doesn't show how mobile it is. It starts beside its cell's widest void, so the barriers to leaving that are probably higher than those between narrower places. A hop's barrier is r²SCAN's highest saddle over the start, with no zero-point energy or correction for images. Where it has several, those within 0.1 eV of that one were tested too, and some lower ones, as where its prefactor is large. Its rate adds the waiting time over any of them that lengthens the wait by a quarter or more in some method. An untested one may still be the slowest. A rate is along that one way, and counts no time in any minimum but the start. A hop's end may fall further. A single hop may be undone, so these aren't the activation energies of diffusion. Climbing-image nudged elastic bands (NEBs) ran towards the likeliest neighbouring minima. A saddle was sought at each hump, and any that converged was relaxed down both sides, until saddles, or NEBs with no hump, joined the two ends, or a few rounds had run. The lowest hops found are given, with each sort of end in turn. Rates are from harmonic transition-state theory with quantum modes and no thermal expansion, times Skodje and Truhlar's tunnelling factor for a parabolic barrier. A prefactor is one saddle's rate divided by exp(−barrier/kT), so it includes the zero-point energy, which the barrier leaves out. Every method's rate has r²SCAN's prefactor, in which any other mode within 15 cm⁻¹ of zero counts as 15. The modes are the whole cell's, at the lower cutoff. Structures and charges are r²SCAN's. A way that was still unjoined after a few rounds of NEBs was dropped, unless those put it under every joined hop, in which case more were run. In, Ga and Zn count as bonded to O, F or N within 2.65, 2.35 and 2.5 Å, and to Cl within 0.35 more. Two anions are bonded within 2.1 Å, or 2.3 with Cl. A metal's count of O leaves out an added O₂. Its bond to O is broken or made if it passes that length by 0.15 Å on both sides.", "film's_making": "The film is modelled by 8 cubic, periodic and stoichiometric cells of 174 atoms, with no surface and no hydrogen of their own. A learned potential cooled each from a melt, at 10 K/ps from 1,900 to 700 K, at no pressure. r²SCAN relaxed the cells to zero pressure, though a cube keeps a shear stress of about 1 GPa, and aged them: it put a vacancy (neutral, and +2) or a proton at each O, or a hydride beside each metal atom, relaxed, undid that and relaxed again, and kept any form that was over 0.04 eV lower with no O–O or metal–metal bond. A wider search can still find lower ones. A sputtered or ALD film isn't made so, and its structure may differ.", "known_errors": "At 14 sites of seven such defects in two compositions, r²SCAN's search was repeated with about twice the starts and paths. Two, of F and Cl in an O's place, found lower starts and hadn't ended. Of the others' 14 lowest barriers, eight stayed within 0.05 eV, and six fell, by 3 to 23%, so a lower hop is often missed. Converged again in cells four times as large, in r²SCAN at the lower cutoff, 13 barriers moved by 0.06 eV (root mean square; 4% of their mean), and one of them by about 20%. Another, which moves 26 atoms, didn't converge there. At the same structures, 94 r²SCAN barriers, none of them O₂'s, differed in VASP by 0.05 eV (root mean square; 4% of their mean), and the oxide ion's by 9%. Against the RPA at the same structures, 131 barriers of F, Cl, N₂ and the oxide ion differed by 8% in r²SCAN, 4% in HSE06, 5% in DD-PBE0 and 14% in HISS (root mean squares, over their mean of 1.3 eV). These defects' prefactors weren't tested, and nor was the harmonic approximation.", "lab_check": "We know of no measured barrier or rate that is surely this defect's, so these values are unchecked.", "cell": {"atoms": "In36 Ga24 Zn12 O102", "side_Å": 13.07, "film's_density_g/cm³": 6.15}, "site": "cell 7, site 144, an O that was chosen beside its cell's widest void", "charges": [{"charge": "0", "start": {"it_is": "an N₂ molecule", "bonds": ["N–N at 1.099 Å"], "its_anions": [{"atom": "N", "its_metals_(and_how_many_O_each_has)": "none", "Bader_charge_e": 0.0}, {"atom": "N", "its_metals_(and_how_many_O_each_has)": "none", "Bader_charge_e": -0.11}]}, "search": "12 relaxations at neighbouring places, 10 NEBs and 7 saddles, some of which may be the same", "hops": [{"hop": "N₂ moves to another place", "its_move_Å": 2.93, "saddles_on_the_way": 2, "at_the_highest": "a rearrangement on the way", "film's_change": {"furthest_move": "N by 3.10 Å", "move_over_0.5_Å": "2 N, 1 In and 3 O", "bonds_broken": "2 In–O", "bonds_made": "4 In–O and 1 Ga–O"}, "saddle": {"its_unstable_mode_moves_most": "In", "bonds": ["N–N at 1.099 Å"], "its_anions": [{"atom": "N", "its_metals_(and_how_many_O_each_has)": "In at 2.54 Å (5 O)", "Bader_charge_e": -0.09}, {"atom": "N", "its_metals_(and_how_many_O_each_has)": "none", "Bader_charge_e": -0.04}], "moving_O's_metals": "In at 2.08 Å (5 O), In at 2.23 Å (5 O), In at 2.24 Å (6 O)", "atoms_within_3.5_Å_of_the_moving_O_xyz": "O 0.00 0.00 0.00; In -1.06 -0.34 -1.75; In -1.34 0.27 1.77; In 0.00 2.23 -0.21; O -2.04 1.67 -0.75; O 2.52 -0.53 1.59; In 2.64 -1.50 -0.20; O -0.65 2.31 1.97; O 2.06 2.40 -0.15; O -0.02 2.16 -2.41; O 0.14 0.05 3.25; O -0.60 -3.25 0.01; O -2.51 -1.75 -1.26; Ga 1.44 -1.18 2.93; N 0.89 -0.08 -3.37; O -2.42 -1.52 2.01", "imaginary_wavenumber_cm⁻¹": 54}, "end": {"it_is": "an N₂ molecule", "bonds": ["N–N at 1.099 Å"], "its_anions": [{"atom": "N", "its_metals_(and_how_many_O_each_has)": "In at 2.42 Å (5 O)", "Bader_charge_e": -0.13}, {"atom": "N", "its_metals_(and_how_many_O_each_has)": "none", "Bader_charge_e": 0.02}]}, "end_over_the_start_eV": {"r²SCAN": 0.03, "HSE06": -0.05, "DD-PBE0": -0.07, "HISS": -0.14, "HSE06, relaxed": -0.01}, "barrier_eV": {"r²SCAN": 0.44, "HSE06": 0.43, "DD-PBE0": 0.43, "HISS": 0.44, "HSE06, relaxed": 0.46}, "barrier's_range_across_methods": {"eV": 0.03, "percent_of_their_mean": 6}, "zero-point_change_eV": 0.01, "other_saddles_that_slow_it": [{"over_r²SCAN's_highest_eV": {"r²SCAN": -0.07, "HSE06": -0.13, "DD-PBE0": -0.15, "HISS": -0.2}, "imaginary_wavenumber_cm⁻¹": 78, "zero-point_change_eV": 0.02, "prefactor_THz": {"100 °C": 0.39, "250 °C": 0.42, "400 °C": 0.44}}], "rates": {"100 °C": {"prefactor_THz": 0.34, "log10_of_the_rate_per_second": {"r²SCAN": 5.6, "HSE06": 5.7, "DD-PBE0": 5.7, "HISS": 5.6, "HSE06, relaxed": 5.3}, "range_in_decades": 0.4}, "250 °C": {"prefactor_THz": 0.35, "log10_of_the_rate_per_second": {"r²SCAN": 7.3, "HSE06": 7.4, "DD-PBE0": 7.4, "HISS": 7.3, "HSE06, relaxed": 7.1}, "range_in_decades": 0.3}, "400 °C": {"prefactor_THz": 0.36, "log10_of_the_rate_per_second": {"r²SCAN": 8.2, "HSE06": 8.3, "DD-PBE0": 8.3, "HISS": 8.2, "HSE06, relaxed": 8.1}, "range_in_decades": 0.2}}, "notes": ["Its rates count the other saddle given too, while the barrier and the prefactor beside them are those of r²SCAN's highest alone. A height over it is from single points at both saddles, as the search left them, with spin tested only at a narrow gap. Relaxed HSE06 takes HSE06's."]}], "barriers_of_the_other_hops_that_were_found,_in_r²SCAN_at_the_lower_cutoff_eV": [1.15, 1.23, 2.06, 2.39]}], "note_on_the_runs": "A run of rough relaxations has up to four, with the time of all and the steps of the longest.", "run_times": ["rough r²SCAN relaxations of a search, in our DFT code, 3 runs (176 atoms): 673 to 1,328 s each on 4 vCPUs (AMD EPYC 9755).", "rough r²SCAN bands, with their saddles and descents, in our DFT code, 10 runs (176 atoms): 125 to 6,513 s each on 4 vCPUs (AMD EPYC, AMD EPYC 9755, Intel Xeon).", "r²SCAN saddle search and single point, in our DFT code (176 atoms): 459 s on 8 vCPUs (Intel Xeon).", "single points in HSE06, DD-PBE0, HISS, with the search for lower states, in our DFT code, 2 runs (176 atoms): 844 to 1,331 s each on 16 vCPUs (AMD EPYC, Intel Xeon 6975P-C).", "HSE06 saddle search and single point, in our DFT code (176 atoms): 1,932 s on 16 vCPUs (Intel Xeon).", "r²SCAN relaxation and single point, in our DFT code (176 atoms): 229 s on 8 vCPUs (AMD EPYC).", "HSE06 relaxation and single point, in our DFT code (176 atoms): 783 s on 16 vCPUs (Intel Xeon 6975P-C).", "the whole cell's rough r²SCAN force constants, by finite differences, in our DFT code, 3 runs (176 atoms): 214 to 229 s each on one H100.", "single points in r²SCAN, HSE06, DD-PBE0, HISS, with the search for lower states, in our DFT code, 2 runs (176 atoms): 46 to 66 s each on one H100."]}